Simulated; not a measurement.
{"subject": "Diffusion of O along the coincidence interface of Ir(111) with N-terminated WC-type TaN(0001)", "series": ["Solutes and the host's own atoms diffusing along the coincidence interface of Ir(111) with N-terminated WC-type TaN(0001), in which the moving element changes", "Diffusion of O along interfaces of Ir (fcc), in which the liner or cap changes"], "method": "Plane-wave PAW r²SCAN, at a cutoff of 570 eV, with no spin–orbit coupling, zero-point energy, tunnelling or entropy. The periodic cell has 184 sites and one defect, 10.9 Å from its images. Its size is fixed, as are the atoms at its second interface, 12.8 Å away through the Ir and 10.0 Å on the other side. The perfect crystal's cell has 108 sites, and meshes that are about as dense. A learned potential proposed the defect's forms and the hops between them, some of several atoms at once, from 4.5 Å into the Ir, where heights are negative, to 1.0 Å beyond the interface. The guest wasn't tried on the sites of the TaN or inside that, where it may lie lower. An optimiser of ours then relaxed on r²SCAN's forces the forms that might be lowest, and the forms and saddles of the lowest routes, aiming at 0.03 eV/Å, on 4 k-points and with a Gaussian smearing of 0.25 eV. Those runs had no spin. Hops in which atoms pass from site to site in a ring round the cell were left out. Each relaxed hop was traced from end to end, in steps that move no atom by more than about 1 Å, so a short one may have no points but its ends and its top. No frequencies were calculated. Each energy is a single point on 25 k-points, with a search for lower electronic states, extrapolated from a smearing of 0.15 eV. There the program solves a few k-points and interpolates to the rest, and the search's trials take a coarser mesh. The other methods are such single points on r²SCAN's deciding structures, on 25 k-points, scaled to their own volume of Ir: PBEsol (510 eV, lengths × 0.9959) and RPBE (510 eV, lengths × 1.011). Lengths, charges and moments are r²SCAN's. A route is a chain of hops that carries O on without end, at least partly along the named direction, and its migration barrier is its highest point over that defect's lowest form. Each activation energy counts from the lowest state in its own cell, so where the interface binds the mover it can have a higher one than the crystal and still carry more. An activation energy adds the cost of forming that defect from the lowest state of O in the same cell, with the host's atoms taken from or given to the perfect crystal. O was made to travel only as an interstitial.", "known_errors": "In random cases without a gap, a second search, twice as hard and on another potential, changed the easiest direction's value by 0.03 eV on average (2% of the mean value), and by over 0.1 eV in 4 of 32, and the other direction's by 0.02 eV on average (1% of the mean value), and by over 0.1 eV in 3 of 32. In tests, mostly of metals' grain boundaries, a new search in a cell of about twice the area changed the easiest direction's value by 0.15 eV on average (8% of the mean value), and by over 0.1 eV in 7 of 12, and the other direction's by 0.13 eV on average (6% of the mean value), and by over 0.1 eV in 3 of 11. One ordered boundary or interface at 0 K isn't a real one, which is more disordered and has many routes.", "lab_check": "This sort missed its lab check, of activation energies along wires' interfaces. Differences between liners or caps were off by 0.39 eV, or 128% of their measured size. Real liners and caps are often amorphous, and ours are crystals.", "clean_interface": {"method": "r²SCAN", "surface_cells_of_wire_and_partner": [16, 13], "angle_between_their_shortest_lattice_vectors_deg": 13.9, "wire_strain_percent": 0, "partner_principal_strains_percent": [2.7, 2.7], "wire_thickness_A": 12.8, "partner_thickness_A": 10.0, "wire_atoms_in_a_full_layer": 16, "wire_atoms_added_at_the_interface": -3, "wires_outer_layers": [{"atoms": 13, "spacing_from_the_partners_first_layer_A": 1.84}], "pairs_across_the_interface": {"Ir-N": {"shortest_A": 1.97, "within_2.54_A": {"pairs_per_nm2": 12.7, "mean_A": 1.99}}, "Ir-Ta": {"shortest_A": 3.02, "within_3.73_A": {"pairs_per_nm2": 28.3, "mean_A": 3.42}}}, "work_of_separation_J_m2": 2.95, "parted_face": "The faces keep the interface's own arrangement or number of atoms, so they aren't both perfect.", "work_of_adhesion_against_a_perfect_face_J_m2": 2.29, "work_of_parting_one_layer_within_the_wire_J_m2": 4.73, "found_by": "learned potentials' searches over translations and the number of the wire's atoms, with the lowest forms relaxed in r²SCAN. The orientation and termination were chosen, and the interface was kept sharp."}, "doubts": ["Some of these results are doubtful; see the notes after them."], "in_the_perfect_crystal": [{"defect": "O on a site", "searched": {"PET-MAD": {"starts": 5, "forms": 1}, "r²SCAN": {"forms": 1}}, "forms": [{"form": "A", "O": {"neighbours_A": {"Ir": [1.98, 1.98, 1.98]}, "next_atom_beyond_those_A": 2.99, "Voronoi_volume_A3": 13.6, "from_the_nearest_Ir_site_A": 1.2, "Bader_charge_e": -0.85}, "over_the_lowest_form_eV": {"r²SCAN": 0.0}}], "lowest_form_over_the_lowest_state_of_O_here_eV": {"r²SCAN": 0.0, "PBEsol": 0.0, "RPBE": 0.0}}, {"defect": "O as an interstitial", "searched": {"PET-MAD": {"starts": 23, "forms": 2, "paths": 8}, "r²SCAN": {"forms": 2, "paths": 2}}, "forms": [{"form": "A", "O": {"neighbours_A": {"Ir": [1.94, 1.94, 1.94, 1.94]}, "next_atom_beyond_those_A": 3.19, "Voronoi_volume_A3": 10.7, "Bader_charge_e": -0.95}, "over_the_lowest_form_eV": {"r²SCAN": 0.0}}, {"form": "B", "O": {"neighbours_A": {"Ir": [1.91, 1.92, 2.1, 2.11, 2.46, 2.48]}, "next_atom_beyond_those_A": 2.92, "Voronoi_volume_A3": 9.6, "Bader_charge_e": -0.93}, "over_the_lowest_form_eV": {"r²SCAN": 2.51}}], "lowest_form_over_the_lowest_state_of_O_here_eV": {"r²SCAN": 0.3, "PBEsol": 0.3, "RPBE": 0.42}, "main_hops": [{"hop": 1, "between_forms": ["A", "B"], "atoms_that_move_A": [["O", 1.28]], "O_at_the_top": {"neighbours_A": {"Ir": [1.91, 1.91, 1.91]}, "next_atom_beyond_those_A": 2.51, "Voronoi_volume_A3": 9.9, "Bader_charge_e": -0.94}, "top_over_its_two_ends_eV": {"r²SCAN": [2.56, 0.05]}, "top_over_the_lowest_form_eV": {"r²SCAN": 2.56}}], "lowest_route_in_any_direction": {"hops_in_a_repeat": 2, "repeat_A": 2.72, "highest_hop": 1, "migration_barrier_eV": {"r²SCAN": 2.56, "PBEsol": 2.35, "RPBE": 2.21}}}], "at_the_interface": [{"defect": "O on a site", "searched": {"PET-MAD": {"starts": 45, "forms": 29}, "r²SCAN": {"forms": 2}}, "forms": [{"form": "A", "O": {"height_A": -1.2, "neighbours_A": {"Ir": [1.94, 2.04]}, "next_atom_beyond_those_A": 2.4, "Voronoi_volume_A3": 16.9, "from_the_nearest_Ir_site_A": 1.13, "Bader_charge_e": -0.76}, "over_the_lowest_form_eV": {"r²SCAN": 0.0}}], "lowest_form_over_the_lowest_state_of_O_here_eV": {"r²SCAN": 0.6, "PBEsol": 0.57, "RPBE": 0.35}}, {"defect": "O as an interstitial", "searched": {"PET-MAD": {"starts": 224, "forms": 140, "paths": 460}, "r²SCAN": {"forms": 15, "paths": 9, "further_tops_looked_at": 10}}, "forms": [{"form": "A", "O": {"height_A": -0.81, "neighbours_A": {"Ta": [1.86], "Ir": [2.0]}, "next_atom_beyond_those_A": 2.38, "Voronoi_volume_A3": 15.0, "Bader_charge_e": -0.97}, "atoms_between_sites": ["Ir", "O", "Ta"], "host_atoms_well_off_their_sites": 2, "over_the_lowest_form_eV": {"r²SCAN": 0.0}}, {"form": "B", "O": {"height_A": -1.25, "neighbours_A": {"Ir": [1.96, 2.05, 2.11]}, "next_atom_beyond_those_A": 2.54, "Voronoi_volume_A3": 14.5, "Bader_charge_e": -0.86}, "atoms_between_sites": ["Ir", "O"], "host_atoms_well_off_their_sites": 1, "over_the_lowest_form_eV": {"r²SCAN": 0.05}}, {"form": "C", "O": {"height_A": -1.31, "neighbours_A": {"Ir": [1.91, 1.92]}, "next_atom_beyond_those_A": 2.42, "Voronoi_volume_A3": 15.5, "Bader_charge_e": -0.82}, "over_the_lowest_form_eV": {"r²SCAN": 0.08}}, {"form": "D", "O": {"height_A": -1.25, "neighbours_A": {"Ir": [1.96, 2.06, 2.06]}, "next_atom_beyond_those_A": 2.48, "Voronoi_volume_A3": 14.5, "Bader_charge_e": -0.86}, "atoms_between_sites": ["Ir", "Ir", "O"], "host_atoms_well_off_their_sites": 2, "over_the_lowest_form_eV": {"r²SCAN": 0.11}}, {"form": "E", "O": {"height_A": -1.23, "neighbours_A": {"Ir": [1.98, 2.0, 2.01]}, "next_atom_beyond_those_A": 2.63, "Voronoi_volume_A3": 12.8, "Bader_charge_e": -0.85}, "over_the_lowest_form_eV": {"r²SCAN": 0.4}}, {"form": "F", "O": {"height_A": -1.19, "neighbours_A": {"Ir": [1.98, 2.02, 2.06]}, "next_atom_beyond_those_A": 2.59, "Voronoi_volume_A3": 12.8, "Bader_charge_e": -0.85}, "over_the_lowest_form_eV": {"r²SCAN": 0.48}}, {"form": "G", "O": {"height_A": -1.19, "neighbours_A": {"Ir": [1.99, 2.03, 2.06]}, "next_atom_beyond_those_A": 2.52, "Voronoi_volume_A3": 12.7, "Bader_charge_e": -0.84}, "over_the_lowest_form_eV": {"r²SCAN": 0.57}}, {"form": "H", "O": {"height_A": -1.25, "neighbours_A": {"Ir": [1.97, 2.04, 2.06]}, "next_atom_beyond_those_A": 2.48, "Voronoi_volume_A3": 14.5, "Bader_charge_e": -0.87}, "atoms_between_sites": ["Ir", "Ir", "O"], "host_atoms_well_off_their_sites": 2, "over_the_lowest_form_eV": {"r²SCAN": 0.88}}, {"form": "I", "O": {"height_A": -1.24, "neighbours_A": {"Ir": [1.98, 2.02, 2.04, 2.07]}, "next_atom_beyond_those_A": 2.53, "Voronoi_volume_A3": 10.9, "Bader_charge_e": -0.9}, "over_the_lowest_form_eV": {"r²SCAN": 1.18}}], "lowest_form_over_the_lowest_state_of_O_here_eV": {"r²SCAN": 0.0, "PBEsol": 0.0, "RPBE": 0.0}, "main_hops": [{"hop": 1, "between_forms": ["G", "D"], "atoms_that_move_A": [["Ir", 1.87], ["Ir", 1.72], ["O", 0.82]], "O_at_the_top": {"height_A": -1.23, "neighbours_A": {"Ir": [1.92, 1.98, 2.0]}, "next_atom_beyond_those_A": 2.6, "Voronoi_volume_A3": 13.8, "Bader_charge_e": -0.89}, "top_over_its_two_ends_eV": {"r²SCAN": [0.85, 1.31]}, "top_over_the_lowest_form_eV": {"r²SCAN": 1.42}}, {"hop": 2, "between_forms": ["H", "E"], "atoms_that_move_A": [["O", 2.24], ["Ir", 1.71], ["Ir", 1.54]], "O_at_the_top": {"height_A": -1.33, "neighbours_A": {"Ir": [2.11, 2.11, 2.2, 2.24]}, "next_atom_beyond_those_A": 2.73, "Voronoi_volume_A3": 13.2, "Bader_charge_e": -0.88}, "top_over_its_two_ends_eV": {"r²SCAN": [0.66, 1.14]}, "top_over_the_lowest_form_eV": {"r²SCAN": 1.54}}, {"hop": 3, "between_forms": ["D", "I"], "atoms_that_move_A": [["O", 2.35], ["Ir", 1.84], ["Ir", 1.56]], "O_at_the_top": {"height_A": -1.13, "neighbours_A": {"Ir": [2.03, 2.15]}, "next_atom_beyond_those_A": 2.39, "Voronoi_volume_A3": 12.0, "Bader_charge_e": -0.88}, "top_over_its_two_ends_eV": {"r²SCAN": [1.55, 0.48]}, "top_over_the_lowest_form_eV": {"r²SCAN": 1.66}}, {"hop": 4, "between_forms": ["H", "F"], "atoms_that_move_A": [["Ir", 1.74], ["Ir", 1.71]], "Ir_at_the_top": {"height_A": -0.95, "neighbours_A": {"N": [1.97]}, "next_atom_beyond_those_A": 2.42, "Voronoi_volume_A3": 15.3, "Bader_charge_e": 0.32}, "top_over_its_two_ends_eV": {"r²SCAN": [0.79, 1.19]}, "top_over_the_lowest_form_eV": {"r²SCAN": 1.67}}], "lowest_route_along_[-101]": {"hops_in_a_repeat": 9, "repeat_A": {"[-101]": 5.44, "[1-21]": 9.42}, "highest_hop": 4, "migration_barrier_eV": {"r²SCAN": 1.67, "PBEsol": 1.84, "RPBE": 1.66}}, "lowest_route_along_[1-21]": {"hops_in_a_repeat": 9, "repeat_A": {"[-101]": 5.44, "[1-21]": 9.42}, "highest_hop": 4, "migration_barrier_eV": {"r²SCAN": 1.67, "PBEsol": 1.84, "RPBE": 1.66}}}], "result": {"in the perfect crystal": {"carried_in_r²SCAN_by": "O as an interstitial", "activation_energy_eV": {"r²SCAN": 2.86, "PBEsol": 2.65, "RPBE": 2.63}}, "along [-101]": {"carried_in_r²SCAN_by": "O as an interstitial", "activation_energy_eV": {"r²SCAN": 1.67, "PBEsol": 1.84, "RPBE": 1.66}}, "along [1-21]": {"carried_in_r²SCAN_by": "O as an interstitial", "activation_energy_eV": {"r²SCAN": 1.67, "PBEsol": 1.84, "RPBE": 1.66}}, "segregation_energy_eV_negative_if_bound": {"r²SCAN": -2.27, "PBEsol": -2.47, "RPBE": -2.29}, "easiest_top_over_the_lowest_state_in_the_perfect_crystal_eV": {"r²SCAN": -0.6, "PBEsol": -0.63, "RPBE": -0.63}, "easiest_direction_less_the_perfect_crystal_eV": {"r²SCAN": -1.19, "PBEsol": -0.81, "RPBE": -0.97}, "agreement": "The methods agree on the sign. In r²SCAN, PBEsol and RPBE the activation energy is lower along the interface. They span 0.38 eV, or 32% of the largest.", "with_the_segregation_energy_counted": {"about": "That difference plus the segregation energy is the change in the activation energy of the flux of O, while it's dilute and in equilibrium with the perfect crystal. A strongly bound one soon fills its sites, and then gains less.", "easiest_direction_less_the_perfect_crystal_eV": {"r²SCAN": -3.46, "PBEsol": -3.28, "RPBE": -3.26}, "agreement": "The methods agree on the sign. In r²SCAN, PBEsol and RPBE that flux has a lower activation energy along the interface. They span 0.20 eV, or 6% of the largest."}, "log10_rates": {"about": "The common logarithm of (kT/h) exp(−E/kT), per second, with that activation energy as E. The prefactor is assumed, and entropies and correlation are left out, so it may be off by a few powers of ten.", "at_100_C": {"easiest direction": {"r²SCAN": -9.7, "PBEsol": -12.0, "RPBE": -9.5, "spread": 2.5}, "perfect crystal": {"r²SCAN": -25.7, "PBEsol": -22.9, "RPBE": -22.6, "spread": 3.1}}, "at_400_C": {"easiest direction": {"r²SCAN": 0.6, "PBEsol": -0.6, "RPBE": 0.7, "spread": 1.3}, "perfect crystal": {"r²SCAN": -8.3, "PBEsol": -6.7, "RPBE": -6.5, "spread": 1.8}}}}, "structures": {"of": "O as an interstitial, at the interface, relaxed in r²SCAN", "cell_A": [[10.8748, 0.0, 0.0], [-5.4374, 9.4178, 0.0], [-0.4424, 0.3898, 22.8331]], "interface_at_z_A": 11.42, "symbols": "Ir Ir Ir Ir Ir Ir Ir Ir Ir Ir Ir Ir Ir Ir Ir Ir Ta Ta Ta Ta Ta Ta Ta Ta Ta Ta Ta Ta Ta N N N N N N N N N N N N N Ir Ir Ir Ir Ir Ir Ir Ir Ir Ir Ir Ir Ir Ir Ir Ir Ir Ir Ir Ir Ir Ir Ir Ir Ir Ir Ir Ir Ir Ir Ir Ir Ir Ir Ir Ir Ir Ir Ir Ir Ir Ir Ir Ir Ir Ir Ir Ir Ir Ir Ir Ir Ir Ir Ir Ir Ir Ir Ir Ir Ir Ir Ir Ir Ir Ir Ir Ir Ir Ir Ir Ir Ir Ir Ir Ir Ir N N N N N N N N N N N N N Ta Ta Ta Ta Ta Ta Ta Ta Ta Ta Ta Ta Ta N N N N N N N N N N N N N Ta Ta Ta Ta Ta Ta Ta Ta Ta Ta Ta Ta Ta N N N N N N N N N N N N N O", "lowest_form_A": [[-0.43, 0.52, 22.31], [-1.57, 2.99, 22.34], [-3.02, 5.28, 22.33], [-4.5, 7.58, 22.34], [2.23, 0.54, 22.32], [1.05, 2.86, 22.46], [-0.28, 5.34, 22.25], [-1.76, 7.7, 22.26], [5.24, 0.46, 22.2], [3.84, 2.7, 22.31], [2.41, 5.04, 22.28], [1.03, 7.58, 22.39], [7.89, 0.48, 22.34], [6.6, 2.84, 22.31], [5.12, 5.13, 22.32], [3.67, 7.46, 22.26], [4.24, 8.22, 19.28], [6.31, 6.03, 19.2], [-3.7, 8.93, 19.24], [8.37, 3.82, 19.23], [-1.63, 6.71, 19.24], [-0.82, 9.67, 19.27], [-0.36, 1.66, 19.29], [0.43, 4.55, 19.25], [1.27, 7.48, 19.29], [7.55, 0.94, 19.28], [2.52, 2.43, 19.24], [3.36, 5.34, 19.24], [5.44, 3.14, 19.21], [6.0, 7.68, 20.37], [-2.93, 5.48, 20.34], [-2.02, 8.35, 20.38], [-0.93, 3.29, 20.42], [-0.01, 6.17, 20.42], [0.79, 9.21, 20.48], [1.41, 1.15, 20.45], [2.12, 4.19, 20.41], [3.01, 7.04, 20.4], [9.27, 0.47, 20.51], [4.17, 2.06, 20.4], [5.05, 4.89, 20.34], [7.04, 2.67, 20.37], [-4.01, 8.71, 1.68], [0.11, 1.67, 1.71], [-1.23, 4.08, 1.68], [-2.61, 6.4, 1.66], [-1.25, 8.74, 1.64], [2.86, 1.63, 1.7], [1.48, 4.03, 1.69], [0.1, 6.4, 1.68], [1.5, 8.73, 1.68], [5.6, 1.64, 1.65], [4.22, 3.97, 1.66], [2.84, 6.33, 1.66], [4.2, 8.7, 1.67], [8.31, 1.69, 1.67], [6.93, 4.02, 1.65], [5.53, 6.35, 1.66], [-2.59, 7.93, 3.89], [1.48, 0.86, 3.9], [0.12, 3.22, 3.87], [-1.25, 5.58, 3.9], [0.13, 7.93, 3.9], [4.21, 0.86, 3.87], [2.85, 3.2, 3.87], [1.48, 5.56, 3.89], [2.84, 7.91, 3.89], [6.92, 0.86, 3.88], [5.56, 3.21, 3.88], [4.2, 5.55, 3.88], [5.55, 7.9, 3.9], [9.63, 0.87, 3.89], [8.27, 3.22, 3.87], [6.91, 5.57, 3.87], [-1.24, 7.13, 6.11], [2.85, 0.06, 6.1], [1.47, 2.4, 6.1], [0.11, 4.77, 6.09], [1.48, 7.12, 6.11], [5.57, 0.06, 6.12], [4.2, 2.41, 6.11], [2.83, 4.76, 6.1], [4.2, 7.11, 6.09], [2.84, 9.47, 6.1], [6.91, 2.42, 6.12], [5.56, 4.76, 6.11], [-3.95, 7.12, 6.1], [0.12, 0.04, 6.08], [-1.25, 2.4, 6.08], [-2.61, 4.78, 6.1], [0.11, 6.31, 8.28], [-1.2, 8.71, 8.34], [2.84, 1.64, 8.32], [1.44, 3.97, 8.28], [2.83, 6.25, 8.33], [1.51, 8.62, 8.33], [5.56, 1.64, 8.33], [4.19, 3.95, 8.33], [5.58, 6.3, 8.33], [4.2, 8.63, 8.31], [8.23, 1.6, 8.33], [6.9, 3.99, 8.35], [-2.56, 6.34, 8.35], [-3.94, 8.7, 8.31], [0.08, 1.59, 8.27], [-1.3, 3.97, 8.24], [0.16, 7.78, 10.44], [-2.51, 8.04, 10.48], [4.21, 1.04, 10.52], [2.73, 3.27, 10.45], [4.37, 5.4, 10.5], [2.87, 7.7, 10.47], [6.88, 0.64, 10.56], [8.0, 3.08, 10.53], [5.62, 7.88, 10.46], [9.57, 0.75, 10.47], [7.08, 5.63, 10.53], [1.41, 0.9, 10.48], [-0.14, 3.09, 10.38], [5.84, 7.82, 12.43], [-2.91, 5.62, 12.32], [-2.16, 8.5, 12.4], [-0.76, 3.28, 12.37], [-0.04, 6.81, 12.24], [0.89, 9.37, 12.38], [1.28, 1.25, 12.44], [2.29, 4.1, 12.25], [2.91, 7.13, 12.38], [9.33, 0.56, 12.45], [4.26, 1.98, 12.32], [5.03, 4.89, 12.32], [7.17, 2.77, 12.32], [4.19, 8.26, 13.55], [6.3, 6.07, 13.48], [-3.74, 8.99, 13.56], [8.46, 3.92, 13.47], [-1.64, 6.83, 13.49], [-0.83, 9.74, 13.51], [-0.38, 1.76, 13.61], [0.45, 4.86, 12.36], [1.27, 7.62, 13.54], [7.59, 1.06, 13.53], [2.59, 2.49, 13.5], [3.37, 5.36, 13.48], [5.49, 3.2, 13.48], [5.88, 7.75, 15.01], [-2.88, 5.57, 14.97], [-2.07, 8.5, 15.0], [-0.89, 3.32, 15.06], [0.01, 6.43, 14.99], [0.86, 9.24, 15.0], [1.29, 1.25, 15.02], [2.24, 4.1, 15.0], [2.95, 7.04, 15.0], [9.22, 0.5, 15.04], [4.22, 1.96, 14.97], [5.07, 4.86, 14.96], [7.14, 2.68, 14.98], [4.21, 8.22, 16.41], [6.31, 6.06, 16.36], [-3.73, 8.96, 16.4], [8.4, 3.87, 16.37], [-1.63, 6.79, 16.36], [-0.81, 9.69, 16.39], [-0.4, 1.7, 16.42], [0.45, 4.6, 16.26], [1.27, 7.51, 16.39], [7.55, 0.98, 16.41], [2.55, 2.45, 16.38], [3.38, 5.33, 16.36], [5.47, 3.16, 16.36], [5.89, 7.74, 17.77], [-2.89, 5.56, 17.75], [-2.04, 8.46, 17.77], [-0.8, 3.39, 17.77], [0.03, 6.26, 17.76], [0.86, 9.18, 17.82], [1.29, 1.22, 17.8], [2.09, 4.13, 17.74], [2.94, 7.02, 17.8], [9.23, 0.48, 17.83], [4.21, 1.95, 17.77], [5.04, 4.85, 17.74], [7.13, 2.65, 17.77], [-0.12, 5.08, 10.61]], "top_of_the_easiest_route_A": [[-0.43, 0.52, 22.31], [-1.57, 2.99, 22.34], [-3.02, 5.28, 22.33], [-4.5, 7.58, 22.34], [2.23, 0.54, 22.32], [1.05, 2.86, 22.46], [-0.28, 5.34, 22.25], [-1.76, 7.7, 22.26], [5.24, 0.46, 22.2], [3.84, 2.7, 22.31], [2.41, 5.04, 22.28], [1.03, 7.58, 22.39], [7.89, 0.48, 22.34], [6.6, 2.84, 22.31], [5.12, 5.13, 22.32], [3.67, 7.46, 22.26], [4.24, 8.22, 19.28], [6.31, 6.03, 19.2], [-3.7, 8.93, 19.24], [8.37, 3.82, 19.23], [-1.63, 6.71, 19.24], [-0.82, 9.67, 19.27], [-0.36, 1.66, 19.29], [0.43, 4.55, 19.25], [1.27, 7.48, 19.29], [7.55, 0.94, 19.28], [2.52, 2.43, 19.24], [3.36, 5.34, 19.24], [5.44, 3.14, 19.21], [6.0, 7.68, 20.37], [-2.93, 5.48, 20.34], [-2.02, 8.35, 20.38], [-0.93, 3.29, 20.42], [-0.01, 6.17, 20.42], [0.79, 9.21, 20.48], [1.41, 1.15, 20.45], [2.12, 4.19, 20.41], [3.01, 7.04, 20.4], [9.27, 0.47, 20.51], [4.17, 2.06, 20.4], [5.05, 4.89, 20.34], [7.04, 2.67, 20.37], [-4.01, 8.73, 1.68], [0.1, 1.69, 1.71], [-1.23, 4.09, 1.67], [-2.62, 6.41, 1.65], [-1.25, 8.75, 1.64], [2.85, 1.65, 1.7], [1.47, 4.05, 1.69], [0.09, 6.41, 1.66], [1.49, 8.75, 1.67], [5.59, 1.66, 1.65], [4.21, 3.99, 1.66], [2.83, 6.35, 1.66], [4.19, 8.73, 1.68], [8.3, 1.71, 1.67], [6.93, 4.04, 1.64], [5.53, 6.36, 1.65], [-2.6, 7.97, 3.87], [1.47, 0.89, 3.88], [0.1, 3.26, 3.88], [-1.26, 5.62, 3.89], [0.13, 7.96, 3.88], [4.21, 0.88, 3.86], [2.84, 3.23, 3.86], [1.48, 5.6, 3.89], [2.84, 7.95, 3.87], [6.92, 0.89, 3.87], [5.56, 3.24, 3.86], [4.18, 5.59, 3.87], [5.53, 7.94, 3.89], [9.61, 0.9, 3.9], [8.26, 3.26, 3.87], [6.9, 5.6, 3.87], [-1.25, 7.18, 6.08], [2.83, 0.12, 6.07], [1.43, 2.48, 6.07], [0.08, 4.84, 6.08], [1.48, 7.17, 6.11], [5.56, 0.09, 6.1], [4.18, 2.48, 6.09], [2.81, 4.82, 6.09], [4.19, 7.16, 6.1], [2.83, 9.51, 6.12], [6.9, 2.46, 6.1], [5.55, 4.81, 6.09], [-3.96, 7.17, 6.07], [0.1, 0.11, 6.08], [-1.27, 2.48, 6.1], [-2.62, 4.82, 6.1], [0.12, 6.4, 8.31], [-1.25, 8.74, 8.25], [2.78, 1.66, 8.22], [1.36, 4.01, 8.25], [2.81, 6.31, 8.36], [1.46, 8.66, 8.39], [5.51, 1.66, 8.2], [4.14, 4.01, 8.29], [5.59, 6.34, 8.3], [4.19, 8.69, 8.29], [8.2, 1.65, 8.34], [6.86, 4.01, 8.32], [-2.56, 6.43, 8.32], [-3.96, 8.75, 8.28], [0.04, 1.67, 8.29], [-1.33, 4.07, 8.35], [-0.96, 5.96, 10.53], [-2.51, 8.14, 10.44], [3.59, 1.83, 10.74], [2.48, 3.96, 10.46], [4.51, 5.45, 10.51], [3.0, 7.76, 10.48], [7.04, 0.57, 10.63], [8.0, 3.11, 10.54], [5.65, 7.92, 10.44], [9.58, 0.83, 10.47], [7.17, 5.63, 10.52], [1.33, 0.91, 10.41], [-0.14, 3.27, 10.48], [5.87, 7.8, 12.42], [-2.92, 5.55, 12.34], [-2.06, 8.44, 12.35], [-0.7, 3.34, 12.38], [0.02, 6.28, 12.25], [0.85, 9.22, 12.32], [1.26, 1.15, 12.42], [2.14, 4.11, 12.4], [2.93, 7.09, 12.34], [9.34, 0.52, 12.43], [4.3, 1.92, 12.5], [5.04, 4.81, 12.32], [7.16, 2.7, 12.32], [4.2, 8.21, 13.54], [6.3, 6.03, 13.48], [-3.69, 8.92, 13.53], [8.44, 3.85, 13.49], [-1.63, 6.73, 13.47], [-0.77, 9.63, 13.54], [-0.36, 1.7, 13.57], [0.47, 4.62, 13.48], [1.26, 7.5, 13.46], [7.58, 0.97, 13.5], [2.58, 2.39, 13.51], [3.4, 5.34, 13.48], [5.52, 3.16, 13.52], [5.9, 7.72, 15.0], [-2.88, 5.53, 14.96], [-2.04, 8.42, 14.99], [-0.79, 3.37, 15.0], [0.04, 6.27, 14.96], [0.88, 9.16, 14.99], [1.32, 1.2, 15.01], [2.14, 4.1, 14.98], [2.96, 7.0, 14.98], [9.23, 0.48, 15.02], [4.23, 1.92, 15.02], [5.06, 4.84, 14.97], [7.16, 2.64, 14.98], [4.22, 8.2, 16.4], [6.31, 6.03, 16.36], [-3.72, 8.92, 16.39], [8.41, 3.85, 16.37], [-1.63, 6.75, 16.36], [-0.8, 9.65, 16.39], [-0.38, 1.68, 16.41], [0.46, 4.58, 16.37], [1.29, 7.48, 16.38], [7.57, 0.95, 16.4], [2.55, 2.41, 16.39], [3.38, 5.31, 16.37], [5.47, 3.13, 16.37], [5.9, 7.72, 17.76], [-2.89, 5.54, 17.74], [-2.04, 8.44, 17.77], [-0.8, 3.36, 17.78], [0.04, 6.27, 17.78], [0.87, 9.16, 17.81], [1.3, 1.2, 17.78], [2.11, 4.11, 17.77], [2.94, 7.0, 17.78], [9.24, 0.47, 17.82], [4.21, 1.93, 17.78], [5.04, 4.83, 17.74], [7.14, 2.63, 17.77], [-0.03, 11.05, 10.18]]}, "notes_on_the_results": {"doubts": ["For O as an interstitial, at the interface: the host can rebuild around it into a structure that is 0.89 eV lower in r²SCAN, at the relaxations' settings. That was set aside, so its forms here are only metastable, and a route through rebuilt ones might have a lower top.", "For O as an interstitial, at the interface: its lowest form also has Ir and Ta of the clean cell over 0.7 Å from any site, as when the guest pushes an atom aside or takes its place, or the other material flexes. Its routes don't pass that form, so its barriers assume equilibrium between the forms, and leaving it may take more."]}, "run_times": ["search for forms and paths on the learned potential PET-MAD, 14 runs (108 to 185 atoms): 3 to 1,512 s each on 8 vCPUs (AMD EPYC, Intel Xeon).", "search for forms and paths on the learned potential PET-MAD (185 atoms): 10,350 s on 16 vCPUs (AMD EPYC).", "r²SCAN relaxations of forms, paths and saddles in the DFT code, 28 runs (184 to 185 atoms): 383 to 6,150 s each on 16 vCPUs (AMD EPYC, AMD EPYC 9755, Intel Xeon).", "r²SCAN single point, with a search for lower electronic states, in the DFT code, 17 runs (109 to 185 atoms): 42 to 90 s each on one H100.", "PBEsol stresses of the perfect crystal, for its lattice, in the DFT code (1 atoms): 5 s on 16 vCPUs (AMD EPYC).", "PBEsol single point, with a search for lower electronic states, in the DFT code, 7 runs (108 to 185 atoms): 28 to 46 s each on one H100.", "RPBE stresses of the perfect crystal, for its lattice, in the DFT code (1 atoms): 5 s on 16 vCPUs (AMD EPYC).", "RPBE single point, with a search for lower electronic states, in the DFT code, 7 runs (108 to 185 atoms): 30 to 50 s each on one H100.", "r²SCAN single point, with a search for lower electronic states, in the DFT code, 2 runs (108 to 184 atoms): 49 to 62 s each on one H200.", "r²SCAN relaxations of forms, paths and saddles in the DFT code, 5 runs (108 to 109 atoms): 278 to 2,405 s each on 8 vCPUs (AMD EPYC, Intel Xeon).", "r²SCAN single point, with a search for lower electronic states, in the DFT code (108 atoms): 643 s on 16 vCPUs (Intel Xeon 6975P-C).", "PBEsol single point, with a search for lower electronic states, in the DFT code, 2 runs (109 atoms): 147 to 233 s each on 16 vCPUs (AMD EPYC 9755, Intel Xeon).", "RPBE single point, with a search for lower electronic states, in the DFT code, 2 runs (109 atoms): 209 to 275 s each on 16 vCPUs (AMD EPYC 9755, Intel Xeon).", "PBEsol single point, with a search for lower electronic states, in the DFT code (108 atoms): 22 s on one H200.", "RPBE single point, with a search for lower electronic states, in the DFT code (108 atoms): 22 s on one H200."]}